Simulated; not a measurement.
{"material": "Cc Cu₂SiS₃(010) on Pm-3m CsBr(110)", "family": "junctions of semiconductors and insulators", "design": {"substrate": "CsBr", "film": "Cu2SiS3", "fit": 1}, "method": "One abrupt interface between two stoichiometric slabs in vacuum, at 0 K, with the film strained to the substrate. Indices are on the axes of each space group's standard setting. Each crystal was relaxed beforehand in r²SCAN+rVV10 in VASP. The learned potential PET-MAD ranked its faces and endings, and with D3 chose the arrangement, and but for magnetic metals and some other magnets set the film's thinning and inner displacements and each slab's far face, which DFT holds as they are. r²SCAN+rVV10 in our DFT code (PAW, 480 eV, dipole correction) relaxed up to 6 Å on each side of the interface, and the same atoms of each slab alone, for up to three pairs of endings. The values are those of the pair with the highest work of separation less the cost of its two cuts, which is the potential's less what the bare slabs gain in DFT. Band edges are those of the unstrained bulk crystals in HSE06, plus any spin–orbit shift from r²SCAN in VASP, lined up by the atoms' potentials in each slab's middle, and followed to the interface along any field there.", "check_against_measurements": {"summary": "The valence offsets were compared with published measurements on 103 pairs, whatever face was measured, and the conduction offsets on 40, many of them derived from measured gaps. They were 0.91 and 0.93 eV off (root mean square). Half of the valence offsets were within 0.38 eV, but 19 missed by over 1 eV, and the worst by 3.9 eV. Sorted afterwards, those with a face that is said to be made neutral by a partly filled plane, or with a warning of a field, did no better than predicting no change, and those with a gap of over 6 eV were about 1.2 eV off. The work and the dipole are unchecked. About a fifth of the library was added after this comparison: most of its magnets, ordered alloys and semimetals, every crystal of over 24 atoms, and those with Pr, Nd or a noble gas.", "properties": {"valence offset": {"bar": "missed, with a mean error in a change of 0.92 eV, against a bar of 0.35 and 1.76 for predicting no change", "least_change_taken_as_resolved": "0.95 eV"}, "conduction offset": {"bar": "missed, with a mean error in a change of 0.70 eV, against a bar of 0.35 and 1.42 for predicting no change", "least_change_taken_as_resolved": "0.95 eV"}}}, "known_limit": "Our DFT code often warns that a k-mesh, which is shifted off Γ, lacks the crystal's symmetry. For 107 bulk crystals with that warning, the HSE06 gaps were within 0.1 eV of VASP's. Its effect on the slabs is untested.", "warnings": ["Nothing tests how far the two crystals would react in time, or whether this interface could be grown. Other faces, endings or oxygen contents can give very different values."], "caution": "Some of these results are doubtful; see the notes after them.", "substrate": {"formula": "CsBr", "space_group": "Pm-3m", "lattice_lengths_A": [4.271, 4.271, 4.271], "face": "(110)", "cells_in_the_ending": 1, "outer_planes_before_relaxing": "CsBr, CsBr at 3.0 Å", "on_the_relaxed_bare_face": "each element's outermost atom lies at a depth of 0.0 Å for Br and 0.0 Å for Cs", "hse06_gap_eV": 5.57, "r2scan_rvv10_gap_without_spin_orbit_coupling_eV": 5.26, "spin_orbit_coupling_included": true, "bare_ionisation_energy_eV": 6.09, "bare_electron_affinity_eV": 0.53}, "film": {"formula": "Cu2SiS3", "space_group": "Cc", "lattice_lengths_A": [6.284, 11.067, 6.266], "face": "(010)", "cells_in_the_ending": 1, "outer_planes_before_relaxing": "CuSiS₂, Cu₂S₂ at 1.9 Å", "on_the_relaxed_bare_face": "each element's outermost atom lies at a depth of 0.0 Å for S, 0.8 Å for Cu and 0.8 Å for Si", "note": "The lattice lengths are the unstrained crystal's, and the bare levels the strained film's.", "hse06_gap_eV": 2.51, "r2scan_rvv10_gap_without_spin_orbit_coupling_eV": 1.66, "spin_orbit_coupling_included": true, "bare_ionisation_energy_eV": 6.05, "bare_electron_affinity_eV": 3.55}, "fit": "2 cells of Cu₂SiS₃(010) on 3 of CsBr(110), with [101] along [1-11], in 77.4 Å² and 132 atoms; the film is strained by +2.8% and +0.7% in the plane and −1.5% along its normal", "values": {"valence_offset_eV": 1.69, "conduction_offset_eV": -1.37, "work_of_separation_J_per_m2": 0.37, "shortest_distance_across_A": 2.35, "interface_dipole_eV": 1.65, "alignment": "straddling (type I), with the lower conduction edge in Cu₂SiS₃ and the higher valence edge in Cu₂SiS₃"}, "standard_errors": {}, "definitions": {"valence_offset_eV": "The film's valence edge less the substrate's.", "conduction_offset_eV": "The film's conduction edge less the substrate's.", "work_of_separation_J_per_m2": "The energy to part the interface into two relaxed slabs, with the film still strained.", "shortest_distance_across_A": "The shortest distance between an atom of the substrate and one of the film.", "interface_dipole_eV": "How far joining raises the film's levels against the substrate's, from where a common vacuum level puts them."}, "search": ["the learned potential PET-MAD, with D3's dispersion, relaxed 32 placings, and has a work of separation of 0.37 J/m² for this one", "CsBr ends, before relaxing and in one cell of its face, in CsBr, CsBr at 3.0 Å", "Cu₂SiS₃ ends, before relaxing and in one cell of its face, in CuSiS₂, Cu₂S₂ at 1.9 Å"], "other_endings": [], "bonding": "shortest distance across 2.35 Å (Si–Br, the film's atom first); contacts within 1.17 times their covalent radii and 0.7 Å of both atoms' shortest: Si–Br 1.3 per nm² at 2.35 Å, Cu–Cs 1.3 per nm² at 3.52 Å, S–Cs 7.8 per nm² at 3.59–3.93 Å", "structure": {"cell_A": [[4.271, 6.04, 0.0], [-8.542, 6.04, 0.0], [0.0, 0.0, 51.84]], "symbols": "Cs Br Cs Br Cs Br Cs Br Cs Br Cs Br Cs Br Cs Br Cs Br Cs Br Cs Br Cs Br Cs Br Cs Br Cs Br Cs Br Cs Br Cs Br S S Si Cu S Cu Cu S Cu Si S S S S Si Cu S Cu Cu S Cu Si S S S S Si Cu S Cu Cu S Cu Si S S S S Si Cu S Cu Cu S Cu Si S S S S Si Cu S Cu Cu S Cu Si S S S S Si Cu S Cu Cu S Cu Si S S S S Si Cu S Cu Cu S Cu Si S S S S Si Cu S Cu Cu S Cu Si S S", "substrate_atoms": 36, "positions_from_the_learned_potential_A": [[-4.27, 9.06, 6.54], [-6.41, 6.04, 6.53], [-4.26, 6.05, 9.55], [-2.14, 9.06, 9.54], [-4.27, 9.06, 12.58], [-2.14, 6.04, 12.58], [-4.27, 6.04, 15.6], [-2.14, 9.06, 15.6], [-4.19, 9.17, 18.67], [-2.14, 6.0, 18.58], [-4.01, 5.65, 21.75], [-2.18, 8.9, 21.5], [0.0, 3.02, 6.54], [2.13, 6.04, 6.53], [-8.53, 6.05, 9.55], [2.13, 3.02, 9.54], [0.0, 3.02, 12.58], [-6.41, 6.04, 12.58], [0.0, 0.0, 15.6], [-6.41, 9.06, 15.6], [-0.05, 2.97, 18.54], [-6.34, 6.19, 18.87], [-7.92, 6.73, 22.8], [2.67, 3.92, 23.27], [0.0, 9.06, 6.54], [-2.14, 6.04, 6.53], [0.01, 6.05, 9.55], [-2.14, 3.02, 9.54], [0.0, 9.06, 12.58], [2.14, 6.04, 12.58], [0.0, 6.04, 15.6], [-2.14, 3.02, 15.6], [0.01, 9.0, 18.63], [2.1, 5.94, 18.62], [0.1, 6.17, 21.77], [-1.87, 2.94, 21.5], [2.8, 4.0, 45.31], [0.5, 0.84, 45.21], [-4.07, 10.99, 44.55], [-6.23, 8.01, 44.5], [-2.63, 10.01, 43.41], [-4.66, 4.63, 43.37], [-2.61, 7.68, 43.28], [1.6, 6.96, 43.13], [-3.71, 10.72, 41.53], [-5.74, 7.8, 41.46], [2.69, 3.86, 41.42], [-7.86, 7.01, 41.37], [1.75, 6.99, 39.69], [-2.66, 9.91, 39.61], [-2.55, 7.81, 39.61], [1.62, 4.66, 39.57], [0.52, 0.93, 37.92], [0.55, 7.68, 37.85], [-3.72, 10.71, 37.75], [2.65, 3.95, 37.68], [-2.65, 7.68, 36.02], [1.72, 4.79, 35.99], [1.61, 6.89, 35.99], [-2.52, 10.01, 35.91], [-5.72, 10.01, 34.24], [0.54, 0.85, 34.16], [-3.62, 10.83, 34.15], [-5.85, 7.68, 34.12], [-2.69, 9.99, 32.47], [-4.79, 4.66, 32.4], [-2.66, 7.69, 32.3], [1.58, 6.97, 32.23], [-3.72, 10.7, 30.57], [-5.76, 7.81, 30.54], [2.68, 3.87, 30.54], [-7.86, 6.99, 30.46], [1.76, 7.0, 28.78], [-2.64, 9.89, 28.76], [-2.53, 7.79, 28.69], [1.65, 4.67, 28.64], [0.58, 0.99, 27.01], [0.61, 7.62, 26.86], [-3.4, 10.77, 26.76], [2.8, 4.08, 26.79], [-3.1, 7.95, 25.65], [1.6, 4.78, 25.19], [1.63, 6.89, 24.93], [-2.51, 9.95, 24.83], [-3.61, 4.0, 45.31], [-1.64, 6.88, 45.21], [-1.93, 4.95, 44.55], [0.18, 8.01, 44.5], [-0.49, 3.97, 43.41], [1.75, 4.63, 43.37], [-0.47, 1.64, 43.28], [-4.8, 6.96, 43.13], [-1.58, 4.68, 41.53], [0.67, 7.8, 41.46], [-3.72, 3.86, 41.42], [-1.45, 7.01, 41.37], [-4.66, 6.99, 39.69], [-0.53, 3.87, 39.61], [-0.42, 1.77, 39.61], [-4.79, 4.66, 39.57], [-1.62, 6.97, 37.92], [-5.86, 7.68, 37.85], [-1.59, 4.67, 37.75], [-3.75, 3.95, 37.68], [-0.52, 1.64, 36.02], [-4.69, 4.79, 35.99], [-4.8, 6.89, 35.99], [-0.39, 3.97, 35.91], [-3.59, 3.97, 34.24], [-1.6, 6.89, 34.16], [-1.49, 4.79, 34.15], [0.55, 7.68, 34.12], [-0.55, 3.95, 32.47], [1.62, 4.66, 32.4], [-0.52, 1.65, 32.3], [-4.82, 6.97, 32.23], [-1.58, 4.66, 30.57], [0.65, 7.81, 30.54], [-3.73, 3.87, 30.54], [-1.45, 6.99, 30.46], [-4.64, 7.01, 28.78], [-0.49, 3.88, 28.74], [-0.4, 1.78, 28.69], [-4.79, 4.68, 28.52], [-1.61, 6.95, 27.0], [-5.78, 7.87, 26.91], [-1.47, 4.65, 26.81], [-3.65, 3.88, 26.73], [-0.87, 2.04, 25.65], [-5.25, 4.89, 25.85], [-4.92, 6.8, 25.03], [-0.37, 4.09, 24.9]], "relaxed_positions_A": [[-4.27, 9.06, 6.54], [-6.41, 6.04, 6.53], [-4.26, 6.05, 9.55], [-2.14, 9.06, 9.54], [-4.27, 9.06, 12.58], [-2.14, 6.04, 12.58], [-4.27, 6.04, 15.6], [-2.14, 9.06, 15.6], [-4.18, 9.17, 18.64], [-2.13, 6.01, 18.59], [-4.02, 5.68, 21.71], [-2.19, 8.93, 21.51], [0.0, 3.02, 6.54], [2.13, 6.04, 6.53], [-8.53, 6.05, 9.55], [2.13, 3.02, 9.54], [0.0, 3.02, 12.58], [-6.41, 6.04, 12.58], [0.0, 0.0, 15.6], [-6.41, 9.06, 15.6], [-0.05, 2.97, 18.51], [-6.34, 6.21, 18.91], [-7.95, 6.73, 22.69], [2.67, 3.91, 23.25], [0.0, 9.06, 6.54], [-2.14, 6.04, 6.53], [0.01, 6.05, 9.55], [-2.14, 3.02, 9.54], [0.0, 9.06, 12.58], [2.14, 6.04, 12.58], [0.0, 6.04, 15.6], [-2.14, 3.02, 15.6], [0.01, 9.01, 18.61], [2.11, 5.94, 18.64], [0.09, 6.18, 21.71], [-1.87, 2.96, 21.49], [2.82, 4.01, 45.32], [0.52, 0.85, 45.22], [-4.04, 10.99, 44.56], [-6.21, 8.01, 44.51], [-2.6, 10.01, 43.41], [-4.63, 4.64, 43.38], [-2.58, 7.68, 43.28], [1.63, 6.96, 43.14], [-3.69, 10.72, 41.53], [-5.72, 7.8, 41.46], [2.71, 3.87, 41.42], [-7.84, 7.01, 41.37], [1.77, 6.99, 39.7], [-2.64, 9.92, 39.62], [-2.53, 7.82, 39.61], [1.64, 4.66, 39.58], [0.54, 0.93, 37.93], [0.57, 7.68, 37.85], [-3.7, 10.71, 37.76], [2.67, 3.95, 37.68], [-2.63, 7.68, 36.03], [1.74, 4.79, 36.0], [1.63, 6.89, 35.99], [-2.5, 10.01, 35.91], [-5.7, 10.01, 34.25], [0.56, 0.86, 34.17], [-3.6, 10.84, 34.16], [-5.83, 7.68, 34.13], [-2.66, 9.99, 32.48], [-4.77, 4.66, 32.4], [-2.63, 7.69, 32.3], [1.61, 6.97, 32.23], [-3.7, 10.7, 30.58], [-5.73, 7.81, 30.55], [2.7, 3.87, 30.54], [-7.84, 6.99, 30.46], [1.77, 7.01, 28.78], [-2.64, 9.9, 28.75], [-2.51, 7.8, 28.7], [1.66, 4.67, 28.66], [0.58, 0.98, 27.01], [0.6, 7.64, 26.83], [-3.48, 10.77, 26.75], [2.79, 4.06, 26.79], [-3.08, 7.93, 25.62], [1.6, 4.77, 25.17], [1.62, 6.88, 24.92], [-2.55, 9.97, 24.84], [-3.58, 4.01, 45.32], [-1.62, 6.89, 45.22], [-1.91, 4.95, 44.56], [0.2, 8.01, 44.51], [-0.47, 3.97, 43.41], [1.77, 4.64, 43.38], [-0.45, 1.64, 43.28], [-4.78, 6.96, 43.14], [-1.55, 4.68, 41.53], [0.69, 7.8, 41.46], [-3.7, 3.87, 41.42], [-1.43, 7.01, 41.37], [-4.63, 6.99, 39.7], [-0.51, 3.88, 39.62], [-0.4, 1.78, 39.61], [-4.77, 4.66, 39.58], [-1.6, 6.97, 37.93], [-5.83, 7.68, 37.85], [-1.57, 4.67, 37.76], [-3.73, 3.95, 37.68], [-0.49, 1.64, 36.03], [-4.67, 4.79, 36.0], [-4.77, 6.89, 35.99], [-0.36, 3.97, 35.91], [-3.57, 3.97, 34.25], [-1.57, 6.9, 34.17], [-1.46, 4.8, 34.16], [0.57, 7.68, 34.13], [-0.53, 3.95, 32.48], [1.64, 4.66, 32.4], [-0.5, 1.65, 32.3], [-4.8, 6.97, 32.23], [-1.56, 4.66, 30.58], [0.67, 7.81, 30.55], [-3.71, 3.87, 30.54], [-1.43, 6.99, 30.46], [-4.63, 7.01, 28.78], [-0.49, 3.89, 28.73], [-0.39, 1.78, 28.71], [-4.76, 4.64, 28.57], [-1.6, 6.95, 27.01], [-5.77, 7.83, 26.89], [-1.46, 4.65, 26.79], [-3.64, 3.9, 26.74], [-0.86, 2.01, 25.62], [-5.23, 4.88, 25.8], [-4.91, 6.81, 25.0], [-0.38, 4.07, 24.88]], "largest_force_eV_per_A": 0.048}, "notes_on_the_results": {"warnings": ["The joined cell has rearranged, moving an atom of Br in CsBr by 1.9 Å, and another search could end elsewhere.", "The crystals have begun to react or mix, and the values include that. These atoms have lost at least half of their shortest bonds to their own crystal, and are bonded to the other: 1 Br of CsBr (from Cs to Si)."]}, "run_times": ["structure search with the learned potential PET-MAD and D3 (132 atoms): 216 s on 16 vCPUs (AMD EPYC).", "r²SCAN+rVV10 potentials and edges of a bulk crystal in our DFT code, 2 runs (2 to 12 atoms): 4 to 11 s each on 16 vCPUs (AMD EPYC, Intel Xeon).", "HSE06 band edges of a bulk crystal in our DFT code, 2 runs (2 to 12 atoms): 6 to 19 s each on 16 vCPUs (AMD EPYC).", "r²SCAN+rVV10 relaxation of a slab in our DFT code, 3 runs (36 to 132 atoms): 27 to 188 s each on 16 vCPUs (Intel Xeon).", "r²SCAN+rVV10 single point of a slab in our DFT code, 3 runs (36 to 132 atoms): 25 to 107 s each on 16 vCPUs (AMD EPYC, Intel Xeon)."]}